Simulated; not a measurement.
{"series": "N₂ molecules in amorphous In–Zn oxide (In:Zn = 1:5)", "what_changes": "the site", "about": "These values are gathered from the members' own records, and the series may have further members that aren't given here. A pair of members is compared in the methods that have both. The methods disagree on it if two put it in opposite orders, each by more than any stated margin, and it's otherwise too close to tell if one is within that margin. Signs are counted likewise. A percentage is null where the mean size is within the margin. Agreement between methods doesn't show that they're right.", "quantities": [{"quantity": "the barrier of the lowest hop found at charge 0 (N₂ moves to another place), in eV", "methods_and_checks": ["Plane-wave PAW DFT in our DFT code, in periodic amorphous cells of about 72 metal atoms that a learned potential quenched and r²SCAN relaxed. r²SCAN found the structures, and the hybrids are single points there. DD-PBE0 has 1/ε∞ of exact exchange, and HISS is a double range-separated hybrid. Each site is an O that was chosen beside its cell's widest void. \"HSE06, relaxed\" is no single point, but has each structure converged again in HSE06. At each charge DFT relaxed starting structures about the site. Where a first round of those gave a form of the wanted sort, with an even number of electrons, a learned potential proposed more. The lowest form of that sort was taken, which needn't be the lowest in the cell. Where hops were searched, it then settled, step by step, into any lower minimum that it reaches with its charge kept, either over less than 0.2 eV or, if that minimum is no hop away, by a way no higher than its lowest hop. The film wasn't annealed about it. Only whole, neutral N₂ was searched. The first starts lay within about 3.5 Å of the chosen O, and were followed wherever they relaxed to. No dispersion correction was added, which would lower a molecule's energy in the film. Its turning and rattling are treated as harmonic vibrations, which is crude in a wide void. A hop moves the defect by over 1.5 Å, or changes which anions are bonded to each other. It keeps its charge all the way, and in r²SCAN has a barrier back of at least 0.15 eV. Ways on which the charge leaves for a band weren't aimed at, and don't count. A hop may only cross the void that it's in, and leaving that can take several times as much, so the lowest doesn't show how mobile it is. It starts beside its cell's widest void, so the barriers to leaving that are probably higher than those between narrower places. A hop's barrier is r²SCAN's highest saddle over the start, with no zero-point energy or correction for images. Where it has several, those within 0.1 eV of that one were tested too, and some lower ones, as where its prefactor is large. Its rate adds the waiting time over any of them that lengthens the wait by a quarter or more in some method. An untested one may still be the slowest. A rate is along that one way, and counts no time in any minimum but the start. A hop's end may fall further. A single hop may be undone, so these aren't the activation energies of diffusion. A hop is a site's lowest of its sort in r²SCAN, even where the defect would sooner ionise. A site has no value where none of that sort was converged, and may have none where its search suggests a lower one, so those that have one needn't be typical. Nor has it one in a method in which the hop is shallow, with a filled level at its start or a counted saddle over the conduction edge or within 0.3 eV of it. Of a site's hops that end with the same sort of bonds among anions, only the lowest counts, and none does where a lower way was left unjoined. At 14 sites of seven such defects in two compositions, r²SCAN's search was repeated with about twice the starts and paths. Two, of F and Cl in an O's place, found lower starts and hadn't ended. Of the others' 14 lowest barriers, eight stayed within 0.05 eV, and six fell, by 3 to 23%, so a lower hop is often missed. Converged again in cells four times as large, in r²SCAN at the lower cutoff, 13 barriers moved by 0.06 eV (root mean square; 4% of their mean), and one of them by about 20%. Another, which moves 26 atoms, didn't converge there. At the same structures, 94 r²SCAN barriers, none of them O₂'s, differed in VASP by 0.05 eV (root mean square; 4% of their mean), and the oxide ion's by 9%. Against the RPA at the same structures, 131 barriers of F, Cl, N₂ and the oxide ion differed by 8% in r²SCAN, 4% in HSE06, 5% in DD-PBE0 and 14% in HISS (root mean squares, over their mean of 1.3 eV). These defects' prefactors weren't tested, and nor was the harmonic approximation. We know of no measured barrier or rate that is surely this defect's, so these values are unchecked."], "members": [{"member": "cell 1, site 123", "note": "It starts from a lower form than the first search's, into which it settled.", "r²SCAN": 1.73, "HSE06": 1.93, "DD-PBE0": 1.94, "HISS": 2.19, "HSE06, relaxed": 1.94}, {"member": "cell 2, site 92", "r²SCAN": 1.35, "HSE06": 1.34, "DD-PBE0": 1.34, "HISS": 1.3, "HSE06, relaxed": 1.33}, {"member": "cell 3, site 132", "r²SCAN": 1.29, "HSE06": 1.32, "DD-PBE0": 1.32, "HISS": 1.28, "HSE06, relaxed": 1.33}, {"member": "cell 4, site 77", "note": "It starts from a lower form than the first search's, into which it settled.", "r²SCAN": 1.15, "HSE06": 1.02, "DD-PBE0": 1.03, "HISS": 0.93, "HSE06, relaxed": 1.01}, {"member": "cell 5, site 116", "r²SCAN": 1.23, "HSE06": 1.34, "DD-PBE0": 1.35, "HISS": 1.41, "HSE06, relaxed": 1.33}, {"member": "cell 6, site 131", "r²SCAN": 2.28, "HSE06": 2.32, "DD-PBE0": 2.32, "HISS": 2.42, "HSE06, relaxed": 2.34}], "agreement": {"margin": 0.05, "all methods": {"on_each_member's_sign": {"agree": 6, "disagree": 0}, "on_each_pair's_order": {"agree": 12, "disagree": 2, "too_close_to_tell": 1}}, "HSE06 against r²SCAN": {"on_each_member's_sign": {"agree": 6, "disagree": 0}, "on_each_pair's_order": {"agree": 12, "disagree": 0, "too_close_to_tell": 3}, "mean_difference": 0.04, "mean_absolute_difference_as_percent_of_the_mean_size": 5.8, "mean_absolute_difference_in_changes_between_members_as_percent_of_their_mean_size": 28.0}, "DD-PBE0 against r²SCAN": {"on_each_member's_sign": {"agree": 6, "disagree": 0}, "on_each_pair's_order": {"agree": 12, "disagree": 0, "too_close_to_tell": 3}, "mean_difference": 0.045, "mean_absolute_difference_as_percent_of_the_mean_size": 5.9, "mean_absolute_difference_in_changes_between_members_as_percent_of_their_mean_size": 28.4}, "HISS against r²SCAN": {"on_each_member's_sign": {"agree": 6, "disagree": 0}, "on_each_pair's_order": {"agree": 12, "disagree": 2, "too_close_to_tell": 1}, "mean_difference": 0.0833, "mean_absolute_difference_as_percent_of_the_mean_size": 11.7, "mean_absolute_difference_in_changes_between_members_as_percent_of_their_mean_size": 58.8}, "HSE06, relaxed against r²SCAN": {"on_each_member's_sign": {"agree": 6, "disagree": 0}, "on_each_pair's_order": {"agree": 12, "disagree": 0, "too_close_to_tell": 3}, "mean_difference": 0.0417, "mean_absolute_difference_as_percent_of_the_mean_size": 6.3, "mean_absolute_difference_in_changes_between_members_as_percent_of_their_mean_size": 29.5}}}, {"quantity": "the formation energy at charge 0, in eV", "methods_and_checks": ["Plane-wave PAW DFT in our DFT code, in periodic amorphous cells of about 72 metal atoms that a learned potential quenched and r²SCAN relaxed. r²SCAN found the structures, and the hybrids are single points there. DD-PBE0 has 1/ε∞ of exact exchange, and HISS is a double range-separated hybrid. Each site is an O that was chosen beside its cell's widest void. \"HSE06, relaxed\" is no single point, but has each structure converged again in HSE06. At each charge DFT relaxed starting structures about the site. Where a first round of those gave a form of the wanted sort, with an even number of electrons, a learned potential proposed more. The lowest form of that sort was taken, which needn't be the lowest in the cell. Where hops were searched, it then settled, step by step, into any lower minimum that it reaches with its charge kept, either over less than 0.2 eV or, if that minimum is no hop away, by a way no higher than its lowest hop. The film wasn't annealed about it. Only whole, neutral N₂ was searched. The first starts lay within about 3.5 Å of the chosen O, and were followed wherever they relaxed to. No dispersion correction was added, which would lower a molecule's energy in the film. Its turning and rattling are treated as harmonic vibrations, which is crude in a wide void. A formation energy counts from the free molecule at rest. A site that has no such form, as one that traps nothing, has no value. At 30 sites of ten such defects in three compositions, r²SCAN's search was repeated with up to twice the starts and other random shakes. Of their 55 forms, 51 kept their energy within 0.05 eV. The other four differed by 0.3 to 0.5 eV (20 to 35% of r²SCAN's mean gap), two each way, so a search can miss a lower form. In cells four times as large, relaxed again in r²SCAN at the lower cutoff and with no new search, 55 formation energies moved by 0.13 eV, and 39 levels by 0.12 (root mean squares; both about 9% of that gap). Those of charged added O, of two holes and of two trapped electrons moved by up to 0.5. At the same structures, 16 r²SCAN levels differed in VASP by 0.04 eV, and 47 formation energies by 0.08 (root mean squares; 3 and 6% of that gap). No energy or level of this defect in an amorphous film was compared with a measurement, so those and their trends with composition are unchecked."], "members": [{"member": "cell 1, site 123", "note": "A form of it settled lower while its hops were searched.", "r²SCAN": 0.86, "HSE06": 1.21, "DD-PBE0": 1.18, "HISS": 0.92, "HSE06, relaxed": 1.19}, {"member": "cell 2, site 92", "r²SCAN": 2.06, "HSE06": 2.59, "DD-PBE0": 2.57, "HISS": 2.51, "HSE06, relaxed": 2.58}, {"member": "cell 3, site 132", "r²SCAN": 1.32, "HSE06": 1.7, "DD-PBE0": 1.68, "HISS": 1.48, "HSE06, relaxed": 1.7}, {"member": "cell 4, site 77", "note": "A form of it settled lower while its hops were searched.", "r²SCAN": 1.41, "HSE06": 1.92, "DD-PBE0": 1.89, "HISS": 1.66, "HSE06, relaxed": 1.92}, {"member": "cell 5, site 116", "r²SCAN": 1.84, "HSE06": 2.29, "DD-PBE0": 2.26, "HISS": 2.15, "HSE06, relaxed": 2.28}, {"member": "cell 6, site 131", "r²SCAN": 1.22, "HSE06": 1.71, "DD-PBE0": 1.69, "HISS": 1.56, "HSE06, relaxed": 1.69}], "agreement": {"margin": 0.05, "all methods": {"on_each_member's_sign": {"agree": 6, "disagree": 0}, "on_each_pair's_order": {"agree": 14, "disagree": 1}}, "HSE06 against r²SCAN": {"on_each_member's_sign": {"agree": 6, "disagree": 0}, "on_each_pair's_order": {"agree": 14, "disagree": 0, "too_close_to_tell": 1}, "mean_difference": 0.452, "mean_absolute_difference_as_percent_of_the_mean_size": 31.1, "mean_absolute_difference_in_changes_between_members_as_percent_of_their_mean_size": 16.7}, "DD-PBE0 against r²SCAN": {"on_each_member's_sign": {"agree": 6, "disagree": 0}, "on_each_pair's_order": {"agree": 14, "disagree": 0, "too_close_to_tell": 1}, "mean_difference": 0.427, "mean_absolute_difference_as_percent_of_the_mean_size": 29.4, "mean_absolute_difference_in_changes_between_members_as_percent_of_their_mean_size": 17.1}, "HISS against r²SCAN": {"on_each_member's_sign": {"agree": 6, "disagree": 0}, "on_each_pair's_order": {"agree": 14, "disagree": 1}, "mean_difference": 0.262, "mean_absolute_difference_as_percent_of_the_mean_size": 18.0, "mean_absolute_difference_in_changes_between_members_as_percent_of_their_mean_size": 32.1}, "HSE06, relaxed against r²SCAN": {"on_each_member's_sign": {"agree": 6, "disagree": 0}, "on_each_pair's_order": {"agree": 14, "disagree": 0, "too_close_to_tell": 1}, "mean_difference": 0.442, "mean_absolute_difference_as_percent_of_the_mean_size": 30.4, "mean_absolute_difference_in_changes_between_members_as_percent_of_their_mean_size": 17.2}}}]}